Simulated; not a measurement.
{"formula": "Eu(NH3)2(BH4)2", "space_group": "Pbcn", "property": "magnetic ground state among collinear orders", "method": {"name": "r²SCAN+rVV10", "program": "dft", "known_error": "On compounds whose moments are Eu's in our tests, it told rightly whether a magnet has a net moment or is an antiferromagnet in 40 of 65, gave a net moment to 25 of the 51 antiferromagnets, and gave moments to all 6 that have no magnetic order. Its competing phases and elements may have used any of our builds. Put on one zero, their energies agreed within 0.13 meV per atom in nine of ten, but about one magnetic run in fifty ended in another state."}, "notes": ["The moments are spins alone, and a site's is that within a sphere whose radius is about 0.4 of its atom's shortest bond.", "r²SCAN can make the volume of a compound of divalent Eu 5% too small.", "r²SCAN puts europium's filled 4f states too high, so the real gap may be much wider than r²SCAN's."], "caution": "Some of these results are doubtful; see the notes after them.", "values": {"magnetic_order": "ferromagnetic", "kind_of_order_is_decided_in_this_method": false, "net_moment_μB_per_formula_unit": 7.0, "magnetisation_T": 0.49, "site_moments_μB": {"Eu": 6.74}, "list_of_orders": [{"order": "parallel spins", "energy_meV_per_magnetic_atom": 0}, {"order": "spins opposed in none of the Eu–Eu pairs at 5.26 Å, half at 7.00 Å and half at 7.35 Å", "energy_meV_per_magnetic_atom": 0.1}, {"order": "spins opposed in none of the Eu–Eu pairs at 5.26 Å, all at 7.00 Å and all at 7.35 Å", "energy_meV_per_magnetic_atom": 0.2}, {"order": "spins opposed in half of the Eu–Eu pairs at 5.26 Å, none at 7.00 Å and half at 7.35 Å", "energy_meV_per_magnetic_atom": 2.1}, {"order": "spins opposed in all of the Eu–Eu pairs at 5.26 Å, none at 7.00 Å and all at 7.35 Å", "energy_meV_per_magnetic_atom": 4.1}]}, "structure": {"cell": {"a": 6.536, "b": 8.233, "c": 12.366}, "sites": [["N", "8d", 0.2555, 0.2432, 0.0823], ["H", "8d", 0.0941, 0.45, 0.3913], ["H", "8d", 0.1114, 0.0199, 0.394], ["H", "8d", 0.1052, 0.2955, 0.609], ["H", "8d", 0.1715, 0.3314, 0.8368], ["H", "8d", 0.2207, 0.1707, 0.0183], ["H", "8d", 0.2207, 0.1452, 0.5496], ["H", "8d", 0.2432, 0.0249, 0.7522], ["Eu", "4c", 0, 0.2409, 0.25], ["B", "8d", 0.2262, 0.4734, 0.8442]], "relaxed_in": "r²SCAN+rVV10", "starting_structure": "a guess, made by putting other elements into another crystal's structure, and relaxing or resizing it with learned potentials"}, "ground_state": {"method": "r²SCAN+rVV10", "program": "dft", "energy_above_hull_meV_per_atom": 0}, "notes_on_the_results": {"notes": ["By their coarse meshes of k-points, the list's energies can be several meV off.", "The magnetic order is undecided, since the lowest states are too close to rank with confidence. One of them has opposed spins and no net moment, and the values are for another.", "This is the lowest state found from 11 collinear starts. The list's distances and energies, per Eu, are from rougher runs with fewer k-points, on the structure relaxed from parallel spins. With the full k-points, and relaxed only where that promised a gain, the best other state of short period (spins opposed in none of the pairs at 5.26 Å, all at 7.00 Å and all at 7.35 Å) lies 0.2 meV per Eu higher. An order that turns over less often, as with two layers up and two down, or unevenly, as with one spin in four, lies closer to parallel spins, at +0.1 meV per Eu with the full k-points, but isn't counted as the best other state. In the rougher runs, an opposed order at +2.1 meV per Eu has a gap in r²SCAN+rVV10 that is 0.06 eV wider than parallel spins'. The list leaves out further states, from +2.2 up."]}}